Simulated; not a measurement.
{"material": "F-43m ZnTe(110) on Pm-3m TlBr(100)", "family": "junctions of semiconductors and insulators", "design": {"substrate": "TlBr", "film": "ZnTe", "fit": 1}, "method": "One abrupt interface between two stoichiometric slabs in vacuum, at 0 K, with the film strained to the substrate. Indices are on the axes of each space group's standard setting. Each crystal was relaxed beforehand in r²SCAN+rVV10 in VASP. The learned potential PET-MAD ranked its faces and endings, and with D3 chose the arrangement, and but for magnetic metals and some other magnets set the film's thinning and inner displacements and each slab's far face, which DFT holds as they are. r²SCAN+rVV10 in our DFT code (PAW, 480 eV, dipole correction) relaxed up to 6 Å on each side of the interface, and the same atoms of each slab alone, for up to three pairs of endings. The values are those of the pair with the highest work of separation less the cost of its two cuts, which is the potential's less what the bare slabs gain in DFT. Band edges are those of the unstrained bulk crystals in HSE06, plus any spin–orbit shift, lined up by the atoms' potentials in each slab's middle, and followed to the interface along any field there. The spin–orbit shifts of TlBr are HSE06's own, on that build. They're how far the whole zone's edges move, against the mean potential, when the coupling is turned on. The spin–orbit shifts of ZnTe are from r²SCAN in VASP.", "check_against_measurements": {"summary": "The valence offsets were compared with published measurements on 103 pairs, whatever face was measured, and the conduction offsets on 40, many of them derived from measured gaps. They were 0.91 and 0.93 eV off (root mean square). Half of the valence offsets were within 0.38 eV, but 19 missed by over 1 eV, and the worst by 3.9 eV. Sorted afterwards, those with a face that is said to be made neutral by a partly filled plane, or with a warning of a field, did no better than predicting no change, and those with a gap of over 6 eV were about 1.2 eV off. The work and the dipole are unchecked. About a fifth of the library was added after this comparison: most of its magnets, ordered alloys and semimetals, every crystal of over 24 atoms, and those with Pr, Nd or a noble gas.", "properties": {"valence offset": {"bar": "missed, with a mean error in a change of 0.92 eV, against a bar of 0.35 and 1.76 for predicting no change", "least_change_taken_as_resolved": "0.95 eV"}, "conduction offset": {"bar": "missed, with a mean error in a change of 0.70 eV, against a bar of 0.35 and 1.42 for predicting no change", "least_change_taken_as_resolved": "0.95 eV"}}}, "known_limit": "Our DFT code often warns that a k-mesh, which is shifted off Γ, lacks the crystal's symmetry. For 107 bulk crystals with that warning, the HSE06 gaps were within 0.1 eV of VASP's. Its effect on the slabs is untested.", "warnings": ["Nothing tests how far the two crystals would react in time, or whether this interface could be grown. Other faces, endings or oxygen contents can give very different values."], "caution": "Some of these results are doubtful; see the notes after them.", "substrate": {"formula": "TlBr", "space_group": "Pm-3m", "lattice_lengths_A": [3.952, 3.952, 3.952], "face": "(100)", "cells_in_the_ending": 2, "outer_planes_before_relaxing": "Tl, Br₂ at 2.0 Å", "on_the_relaxed_bare_face": "each element's outermost atom lies at a depth of 0.0 Å for Tl and 1.5 Å for Br", "hse06_gap_eV": 1.81, "r2scan_rvv10_gap_without_spin_orbit_coupling_eV": 2.19, "spin_orbit_coupling_included": true, "bare_ionisation_energy_eV": 4.97, "bare_electron_affinity_eV": 3.16}, "film": {"formula": "ZnTe", "space_group": "F-43m", "lattice_lengths_A": [6.085, 6.085, 6.085], "face": "(110)", "cells_in_the_ending": 1, "outer_planes_before_relaxing": "ZnTe, ZnTe at 2.2 Å", "on_the_relaxed_bare_face": "each element's outermost atom lies at a depth of 0.0 Å for Te and 0.8 Å for Zn", "note": "The lattice lengths are the unstrained crystal's, and the bare levels the strained film's.", "hse06_gap_eV": 2.03, "r2scan_rvv10_gap_without_spin_orbit_coupling_eV": 1.83, "spin_orbit_coupling_included": true, "bare_ionisation_energy_eV": 5.37, "bare_electron_affinity_eV": 3.33}, "fit": "6 cells of ZnTe(110) on 10 of TlBr(100), with [1-10] along [01-3], in 156.2 Å² and 208 atoms; the film is strained by +2.7% and −3.2% in the plane and −0.4% along its normal", "values": {"valence_offset_eV": -0.32, "conduction_offset_eV": -0.09, "work_of_separation_J_per_m2": 0.16, "shortest_distance_across_A": 3.41, "interface_dipole_eV": 0.07, "alignment": "between types I and II, as the two conduction edges are nearly level"}, "standard_errors": {}, "definitions": {"valence_offset_eV": "The film's valence edge less the substrate's.", "conduction_offset_eV": "The film's conduction edge less the substrate's.", "work_of_separation_J_per_m2": "The energy to part the interface into two relaxed slabs, with the film still strained.", "shortest_distance_across_A": "The shortest distance between an atom of the substrate and one of the film.", "interface_dipole_eV": "How far joining raises the film's levels against the substrate's, from where a common vacuum level puts them."}, "search": ["the learned potential PET-MAD, with D3's dispersion, relaxed 32 placings, and has a work of separation of 0.16 J/m² for this one", "TlBr(100) is made neutral by a partly filled outer plane, and ends, before relaxing and in 2 cells of its face, in Tl, Br₂ at 2.0 Å", "ZnTe ends, before relaxing and in one cell of its face, in ZnTe, ZnTe at 2.2 Å"], "other_endings": [], "bonding": "shortest distance across 3.41 Å (Te–Tl, the film's atom first); contacts within 1.17 times their covalent radii and 0.7 Å of both atoms' shortest: none", "structure": {"cell_A": [[-3.952, 11.857, 0.0], [-11.857, -3.952, 0.0], [0.0, 0.0, 53.76]], "symbols": "Tl Br Br Tl Tl Br Br Tl Tl Br Br Tl Tl Br Br Tl Tl Br Br Tl Tl Br Br Tl Tl Br Br Tl Tl Br Br Tl Tl Br Br Tl Tl Br Br Tl Tl Br Br Tl Tl Br Br Tl Tl Br Br Tl Tl Br Br Tl Tl Br Br Tl Tl Br Br Tl Tl Br Br Tl Tl Br Br Tl Tl Br Br Tl Tl Br Br Tl Tl Br Br Tl Tl Br Br Tl Tl Br Br Tl Tl Br Br Tl Tl Br Br Tl Zn Te Zn Te Zn Te Zn Te Zn Te Zn Te Zn Te Zn Te Zn Te Zn Te Zn Te Zn Te Zn Te Zn Te Zn Te Zn Te Zn Te Zn Te Zn Te Zn Te Zn Te Zn Te Zn Te Zn Te Zn Te Zn Te Zn Te Zn Te Zn Te Zn Te Zn Te Zn Te Zn Te Zn Te Zn Te Zn Te Zn Te Zn Te Zn Te Zn Te Zn Te Zn Te Zn Te Zn Te Zn Te Zn Te Zn Te Zn Te Zn Te Zn Te Zn Te Zn Te Zn Te Zn Te", "substrate_atoms": 100, "positions_from_the_learned_potential_A": [[-7.89, 0.0, 7.18], [-5.93, 1.98, 8.74], [-9.88, 1.97, 8.74], [-7.9, -0.0, 11.03], [-7.91, 3.95, 10.54], [-5.93, 1.98, 12.8], [-9.88, 1.98, 12.8], [-7.9, 0.0, 14.78], [-7.9, 3.95, 14.78], [-5.93, 1.98, 16.76], [-9.88, 1.98, 16.76], [-7.9, 0.0, 18.73], [-7.9, 3.95, 18.73], [-5.93, 1.98, 20.71], [-9.88, 1.98, 20.71], [-7.92, -0.02, 23.06], [-7.88, 3.95, 22.55], [-5.94, 2.0, 24.73], [-9.8, 1.98, 24.86], [-7.77, 3.95, 26.36], [-11.85, 3.96, 7.18], [-9.88, 5.93, 8.74], [-13.83, 5.93, 8.74], [-11.85, 3.95, 11.03], [-11.86, 7.9, 10.54], [-9.88, 5.93, 12.8], [-13.83, 5.93, 12.8], [-11.86, 3.95, 14.78], [-11.86, 7.9, 14.78], [-9.88, 5.93, 16.76], [-13.83, 5.93, 16.76], [-11.86, 3.95, 18.73], [-11.86, 7.9, 18.73], [-9.88, 5.93, 20.71], [-13.83, 5.93, 20.71], [-11.77, 3.88, 23.01], [-11.87, 7.91, 22.49], [-9.75, 5.82, 24.75], [-13.83, 5.93, 24.46], [-11.88, 7.73, 26.11], [-15.8, 7.91, 7.18], [-9.88, -1.97, 8.74], [-1.97, 1.97, 8.74], [-15.8, 7.9, 11.03], [-11.86, -0.0, 10.54], [-9.88, -1.98, 12.8], [-1.98, 1.98, 12.8], [0.0, 0.0, 14.78], [-11.86, 0.0, 14.78], [-9.88, -1.98, 16.76], [-1.98, 1.98, 16.76], [0.0, 0.0, 18.73], [-11.86, 0.0, 18.73], [-9.88, -1.98, 20.71], [-1.98, 1.98, 20.71], [-0.07, 0.06, 23.0], [-11.86, -0.01, 22.61], [-9.92, -1.97, 24.78], [-2.0, 1.98, 24.87], [-11.75, 0.01, 26.51], [-3.94, 3.96, 7.18], [-13.83, 1.98, 8.74], [-5.93, 5.93, 8.74], [-3.95, 3.95, 11.03], [-3.95, 7.9, 10.54], [-1.98, 5.93, 12.8], [-5.93, 5.93, 12.8], [-3.95, 3.95, 14.78], [-3.95, 7.9, 14.78], [-1.98, 5.93, 16.76], [-5.93, 5.93, 16.76], [-3.95, 3.95, 18.73], [-3.95, 7.9, 18.73], [-1.98, 5.93, 20.71], [-5.93, 5.93, 20.71], [-3.9, 3.95, 23.05], [-3.94, 7.9, 22.46], [-13.74, 1.93, 24.8], [-5.92, 5.91, 24.71], [-3.96, 8.01, 26.0], [-7.89, 7.91, 7.18], [-5.93, 9.89, 8.74], [-9.88, 9.88, 8.74], [-7.9, 7.9, 11.03], [-3.95, -0.0, 10.54], [-5.93, 9.88, 12.8], [-5.93, -1.98, 12.8], [-7.9, 7.9, 14.78], [-3.95, 0.0, 14.78], [-5.93, 9.88, 16.76], [-5.93, -1.98, 16.76], [-7.9, 7.9, 18.73], [-3.95, 0.0, 18.73], [-5.93, 9.88, 20.71], [-5.93, -1.98, 20.71], [-7.92, 7.91, 23.04], [-3.98, -0.01, 22.58], [-6.05, 10.0, 24.74], [-5.96, -1.98, 24.8], [-4.05, 0.07, 26.42], [-8.43, 3.58, 45.82], [-3.05, 3.18, 46.58], [-4.34, 2.75, 44.33], [-6.52, 4.22, 44.22], [-2.06, 5.7, 42.08], [-2.92, 3.22, 42.13], [-4.35, 2.74, 39.97], [-6.52, 4.21, 39.97], [-7.97, 3.73, 37.82], [-2.9, 3.22, 37.82], [-4.35, 2.74, 35.68], [-6.52, 4.21, 35.68], [-7.98, 3.71, 33.57], [-2.92, 3.24, 33.51], [-4.31, 2.77, 31.3], [-6.54, 4.18, 31.4], [-8.45, 3.65, 29.73], [-3.04, 3.13, 29.01], [-2.5, 5.55, 45.82], [-8.98, 1.2, 46.58], [-10.27, 0.78, 44.33], [-12.44, 2.24, 44.22], [-7.99, 3.73, 42.08], [-8.85, 1.24, 42.13], [-10.28, 0.76, 39.97], [-12.45, 2.24, 39.97], [-2.05, 5.7, 37.82], [-8.82, 1.25, 37.82], [-10.28, 0.76, 35.68], [-12.45, 2.24, 35.68], [-2.04, 5.71, 33.56], [-8.84, 1.23, 33.52], [-10.24, 0.78, 31.31], [-12.42, 2.24, 31.41], [-2.45, 5.48, 29.82], [-8.97, 1.24, 29.04], [-7.11, -0.37, 45.82], [-5.68, 11.08, 46.58], [-6.97, 10.66, 44.33], [-5.2, 0.27, 44.22], [-0.74, 1.75, 42.08], [-5.55, 11.13, 42.13], [-6.99, 10.64, 39.97], [-5.2, 0.26, 39.97], [-6.66, -0.22, 37.82], [-5.53, 11.13, 37.82], [-6.99, 10.64, 35.68], [-5.2, 0.26, 35.68], [-6.65, -0.22, 33.57], [-5.54, 11.14, 33.52], [-6.94, 10.65, 31.32], [-5.15, 0.29, 31.44], [-7.05, -0.24, 29.82], [-5.61, 11.03, 29.07], [-1.18, 1.6, 45.82], [-11.61, 9.1, 46.58], [-12.9, 8.68, 44.33], [-11.13, -1.71, 44.22], [-6.67, -0.23, 42.08], [-11.48, 9.15, 42.13], [-12.91, 8.67, 39.97], [-11.13, -1.72, 39.97], [-0.73, 1.75, 37.82], [-11.46, 9.15, 37.82], [-12.91, 8.67, 35.68], [-11.13, -1.72, 35.68], [-0.74, 1.77, 33.57], [-11.47, 9.16, 33.54], [-12.92, 8.7, 31.38], [-11.14, -1.69, 31.41], [-1.16, 1.58, 29.78], [-11.57, 9.21, 29.19], [-9.75, 7.53, 45.82], [-4.37, 7.13, 46.58], [-5.65, 6.7, 44.33], [-7.83, 8.17, 44.22], [-3.38, 9.65, 42.08], [-4.24, 7.17, 42.13], [-5.67, 6.69, 39.97], [-7.84, 8.16, 39.97], [-9.29, 7.68, 37.82], [-4.21, 7.18, 37.82], [-5.67, 6.69, 35.68], [-7.84, 8.16, 35.68], [-9.31, 7.68, 33.58], [-4.21, 7.18, 33.55], [-5.71, 6.66, 31.45], [-7.83, 8.18, 31.45], [-9.72, 7.57, 29.82], [-4.38, 7.05, 29.23], [-3.82, 9.51, 45.82], [-10.29, 5.15, 46.58], [-11.58, 4.73, 44.33], [-13.76, 6.2, 44.22], [-9.31, 7.68, 42.08], [-10.16, 5.2, 42.13], [-11.6, 4.72, 39.97], [-13.76, 6.19, 39.97], [-3.36, 9.66, 37.82], [-10.14, 5.2, 37.82], [-11.6, 4.72, 35.68], [-13.76, 6.19, 35.68], [-3.38, 9.66, 33.58], [-10.15, 5.19, 33.52], [-11.57, 4.74, 31.33], [-13.74, 6.2, 31.44], [-3.77, 9.45, 29.86], [-10.35, 5.22, 29.04]], "relaxed_positions_A": [[-7.89, 0.0, 7.18], [-5.93, 1.98, 8.74], [-9.88, 1.97, 8.74], [-7.9, -0.0, 11.03], [-7.91, 3.95, 10.54], [-5.93, 1.98, 12.8], [-9.88, 1.98, 12.8], [-7.9, 0.0, 14.78], [-7.9, 3.95, 14.78], [-5.93, 1.98, 16.76], [-9.88, 1.98, 16.76], [-7.9, 0.0, 18.73], [-7.9, 3.95, 18.73], [-5.93, 1.98, 20.71], [-9.88, 1.98, 20.71], [-7.94, -0.0, 23.0], [-7.87, 3.94, 22.5], [-5.95, 2.01, 24.72], [-9.81, 1.98, 24.87], [-7.76, 3.95, 26.31], [-11.85, 3.96, 7.18], [-9.88, 5.93, 8.74], [-13.83, 5.93, 8.74], [-11.85, 3.95, 11.03], [-11.86, 7.9, 10.54], [-9.88, 5.93, 12.8], [-13.83, 5.93, 12.8], [-11.86, 3.95, 14.78], [-11.86, 7.9, 14.78], [-9.88, 5.93, 16.76], [-13.83, 5.93, 16.76], [-11.86, 3.95, 18.73], [-11.86, 7.9, 18.73], [-9.88, 5.93, 20.71], [-13.83, 5.93, 20.71], [-11.77, 3.88, 22.96], [-11.88, 7.92, 22.44], [-9.72, 5.8, 24.73], [-13.82, 5.93, 24.48], [-11.84, 7.75, 26.02], [-15.8, 7.91, 7.18], [-9.88, -1.97, 8.74], [-1.97, 1.97, 8.74], [-15.8, 7.9, 11.03], [-11.86, -0.0, 10.54], [-9.88, -1.98, 12.8], [-1.98, 1.98, 12.8], [0.0, 0.0, 14.78], [-11.86, 0.0, 14.78], [-9.88, -1.98, 16.76], [-1.98, 1.98, 16.76], [0.0, 0.0, 18.73], [-11.86, 0.0, 18.73], [-9.88, -1.98, 20.71], [-1.98, 1.98, 20.71], [-0.08, 0.06, 22.96], [-11.85, -0.01, 22.55], [-9.94, -1.95, 24.76], [-2.0, 1.98, 24.88], [-11.77, -0.0, 26.39], [-3.94, 3.96, 7.18], [-13.83, 1.98, 8.74], [-5.93, 5.93, 8.74], [-3.95, 3.95, 11.03], [-3.95, 7.9, 10.54], [-1.98, 5.93, 12.8], [-5.93, 5.93, 12.8], [-3.95, 3.95, 14.78], [-3.95, 7.9, 14.78], [-1.98, 5.93, 16.76], [-5.93, 5.93, 16.76], [-3.95, 3.95, 18.73], [-3.95, 7.9, 18.73], [-1.98, 5.93, 20.71], [-5.93, 5.93, 20.71], [-3.88, 3.94, 23.0], [-3.94, 7.91, 22.4], [-13.72, 1.91, 24.79], [-5.92, 5.89, 24.7], [-3.96, 7.99, 25.92], [-7.89, 7.91, 7.18], [-5.93, 9.89, 8.74], [-9.88, 9.88, 8.74], [-7.9, 7.9, 11.03], [-3.95, -0.0, 10.54], [-5.93, 9.88, 12.8], [-5.93, -1.98, 12.8], [-7.9, 7.9, 14.78], [-3.95, 0.0, 14.78], [-5.93, 9.88, 16.76], [-5.93, -1.98, 16.76], [-7.9, 7.9, 18.73], [-3.95, 0.0, 18.73], [-5.93, 9.88, 20.71], [-5.93, -1.98, 20.71], [-7.92, 7.91, 22.95], [-3.99, -0.0, 22.52], [-6.06, 9.99, 24.72], [-5.96, -1.97, 24.74], [-4.04, 0.06, 26.32], [-8.44, 3.58, 45.8], [-3.06, 3.18, 46.55], [-4.35, 2.76, 44.31], [-6.52, 4.22, 44.19], [-2.07, 5.71, 42.06], [-2.93, 3.22, 42.11], [-4.36, 2.74, 39.94], [-6.53, 4.22, 39.94], [-7.98, 3.73, 37.8], [-2.9, 3.23, 37.8], [-4.36, 2.74, 35.66], [-6.53, 4.22, 35.66], [-7.99, 3.71, 33.53], [-2.93, 3.24, 33.48], [-4.31, 2.78, 31.24], [-6.55, 4.18, 31.36], [-8.42, 3.65, 29.65], [-3.04, 3.15, 28.96], [-2.51, 5.56, 45.8], [-8.99, 1.2, 46.55], [-10.27, 0.78, 44.31], [-12.45, 2.25, 44.19], [-8.0, 3.73, 42.06], [-8.85, 1.25, 42.11], [-10.29, 0.77, 39.94], [-12.46, 2.24, 39.94], [-2.05, 5.71, 37.8], [-8.83, 1.25, 37.8], [-10.29, 0.77, 35.66], [-12.46, 2.24, 35.66], [-2.05, 5.7, 33.53], [-8.85, 1.23, 33.49], [-10.23, 0.78, 31.25], [-12.42, 2.24, 31.39], [-2.45, 5.5, 29.78], [-8.97, 1.23, 28.99], [-7.12, -0.37, 45.8], [-5.69, 11.08, 46.55], [-6.98, 10.66, 44.31], [-5.21, 0.27, 44.19], [-0.75, 1.75, 42.06], [-5.56, 11.13, 42.11], [-6.99, 10.65, 39.94], [-5.21, 0.26, 39.94], [-6.66, -0.22, 37.8], [-5.54, 11.13, 37.8], [-6.99, 10.65, 35.66], [-5.21, 0.26, 35.66], [-6.66, -0.22, 33.53], [-5.56, 11.14, 33.49], [-6.93, 10.65, 31.25], [-5.15, 0.29, 31.41], [-7.06, -0.26, 29.8], [-5.61, 11.04, 29.01], [-1.19, 1.61, 45.8], [-11.62, 9.11, 46.55], [-12.91, 8.68, 44.31], [-11.13, -1.7, 44.19], [-6.68, -0.22, 42.06], [-11.49, 9.15, 42.11], [-12.92, 8.67, 39.94], [-11.14, -1.71, 39.94], [-0.74, 1.76, 37.8], [-11.47, 9.16, 37.8], [-12.92, 8.67, 35.66], [-11.14, -1.71, 35.66], [-0.75, 1.77, 33.53], [-11.48, 9.16, 33.51], [-12.92, 8.7, 31.33], [-11.15, -1.69, 31.38], [-1.15, 1.59, 29.72], [-11.58, 9.2, 29.14], [-9.75, 7.53, 45.8], [-4.38, 7.13, 46.55], [-5.66, 6.71, 44.31], [-7.84, 8.18, 44.19], [-3.39, 9.66, 42.06], [-4.24, 7.18, 42.11], [-5.68, 6.7, 39.94], [-7.84, 8.17, 39.94], [-9.3, 7.68, 37.8], [-4.22, 7.18, 37.8], [-5.68, 6.7, 35.66], [-7.84, 8.17, 35.66], [-9.32, 7.68, 33.54], [-4.22, 7.18, 33.53], [-5.69, 6.66, 31.39], [-7.83, 8.18, 31.42], [-9.73, 7.56, 29.79], [-4.38, 7.07, 29.18], [-3.83, 9.51, 45.8], [-10.3, 5.16, 46.55], [-11.59, 4.73, 44.31], [-13.77, 6.2, 44.19], [-9.32, 7.68, 42.06], [-10.17, 5.2, 42.11], [-11.6, 4.72, 39.94], [-13.77, 6.19, 39.94], [-3.37, 9.66, 37.8], [-10.15, 5.2, 37.8], [-11.6, 4.72, 35.66], [-13.77, 6.19, 35.66], [-3.39, 9.67, 33.54], [-10.16, 5.19, 33.49], [-11.56, 4.74, 31.27], [-13.74, 6.2, 31.43], [-3.76, 9.47, 29.82], [-10.34, 5.21, 29.0]], "largest_force_eV_per_A": 0.028}, "notes_on_the_results": {"warnings": ["TlBr's bare levels, and so the dipole, are those of its partly filled plane, and may be far from a real surface's. So may the line-up, where the crystals hardly bond.", "The comparison with measurements had no search of the whole zone, and took every spin–orbit shift from r²SCAN, so it doesn't test how the edges of TlBr are found here."]}, "run_times": ["structure search with the learned potential PET-MAD and D3 (208 atoms): 298 s on 16 vCPUs (AMD EPYC).", "r²SCAN+rVV10 potentials and edges of a bulk crystal in our DFT code, 2 runs (2 atoms): 4 to 5 s each on 16 vCPUs (AMD EPYC, Intel Xeon).", "HSE06 band edges of a bulk crystal in our DFT code, 2 runs (2 atoms): 5 to 26 s each on 16 vCPUs (AMD EPYC, Intel Xeon).", "r²SCAN+rVV10 relaxation of a slab in our DFT code, 3 runs (100 to 208 atoms): 116 to 837 s each on 16 vCPUs (AMD EPYC, Intel Xeon).", "r²SCAN+rVV10 single point of a slab in our DFT code, 3 runs (100 to 208 atoms): 41 to 297 s each on 16 vCPUs (AMD EPYC, Intel Xeon).", "HSE06 band edges of TlBr, at listed points and over the zone, in our DFT code (2 atoms): 7 s on 16 vCPUs (AMD EPYC).", "HSE06 band edges of TlBr over the zone, without and with spin–orbit coupling, each started from r²SCAN, in our DFT code (2 atoms): 58 s on 16 vCPUs (Intel Xeon).", "HSE06 band edges of ZnTe, at listed points and over the zone, in our DFT code (2 atoms): 11 s on 16 vCPUs (Intel Xeon)."]}